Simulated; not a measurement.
{"series": "Thermal ALD from TiCl4 and Al(C2H5)3", "what_changes": "the film or its face", "about": "These values are gathered from the members' own records, and the series may have further members that aren't given here. A pair of members is compared in the methods that have both. The methods disagree on it if two put it in opposite orders, each by more than any stated margin, and it's otherwise too close to tell if one is within that margin. Signs are counted likewise. A percentage is null where the mean size is within the margin. Agreement between methods doesn't show that they're right.", "quantities": [{"quantity": "the width of the film's window of self-limited growth up to 400 °C, in K (25 for each temperature in it)", "methods_and_checks": ["Our own mean-field simulations of thermal ALD on one face of the film, every 25 °C from 50 to 650 °C, with rate constants from plane-wave DFT: rev-vdW-DF2's structures and vibrations, and each functional's single points. Doses are 10 Pa of the precursor for 2 s and 100 Pa of each co-reactant for 10 s. optB88-vdW is close kin to rev-vdW-DF2, and RPBE has no dispersion, which can give a molecule a false barrier to landing. The model has only the film's own surface and buries free carbon only where a quantity says so, so it can miss the decomposition that ends a real window. It assumes that by-products never return, so that an uphill cycle can run, that a dose of Si or B limits itself, and that just one layer of a compound film can react in a cycle, and mixes freely. It also assumes that H and a co-reactant's own species don't crowd the precursor's, though in DFT's layers they do. Many windows rest on that, so a note gives rev-vdW-DF2's value with shared crowding where it differs. Each cycle has its own list of steps, whose choice can change a carbon-bearing precursor's growth hundreds of times, and decide whether there is any. A full layer can jam, since a step's products need their whole size in it, which can give a false lack of growth. Growth can be very sensitive to those sizes: making one residue 7% smaller cut one cycle's a hundredfold, and giving fragments that differ only in H their own sizes, in place of one, moved some onsets by over 200 K, in several functionals alike. Growth counts as the film's where it's near its composition, the precursor doesn't go on depositing with its residues, and no one foreign solid stays favoured, with over one atom a nm² of its foreign elements on the face, through all the doses (in unlimited growth, the precursor's) of the last cycle, or of most of the last ones where they swing. One usually is after some dose, so a real film may be impure. Growth doesn't count as self-limited where a longer dose of the precursor, or of a co-reactant with Al or Zn, was found to raise the deposit steeply, to several layers. All four functionals put every checked deposition from a halide, a carbonyl or RuO4 too far uphill, by about half of its enthalpy's mean size, so a lack of growth, or etching, may be false even where they agree. This model missed our pass mark against published processes (70% of each outcome right, and temperatures within 50 K, better than guessing their median and 75% in order). So did an earlier version, whose cases guided its changes. It ran at its own doses, on flat faces, and is fitted to no case, but wasn't built blind to any. Growth counted, self-limited or not, at any temperature that the paper tried, unless one foreign solid stayed favoured. The figures are rev-vdW-DF2's. Its new cases are too few for a pass. Of 6 processes that grew the metal, it grew it in 3, but all of those are just old cases with one more dose. In 6 that grew an oxide or a nitride, it grew no metal, but nothing else either. For 7 precursors, its temperatures of decomposition were a mean 219 K from the published ones (42% of the absolute temperature; +162 K with its sign), or 120 K (23%; +40 K) if their carbon can become graphite, against 85 K for guessing their median. Many of the published ones are only upper bounds, and one is disputed. On the old cases, which are no test of the changes, it grew the metal in 19 of the 24 that did (RPBE in 4, and rev-vdW-DF2 in 2 if every adsorbate crowds every other), and wrongly in 3 of the 11 that didn't. It was off by 78 K (16%; +58 K) in 18 lowest reported temperatures of growth, against 47 K for guessing, and by 267 K (50%; +255 K) in 8 of decomposition, or 126 K (24%; +37 K) with graphite, against 86 K. Temperatures outside 50 to 650 °C count as those ends, and without graphite 9 of the 15 precursors didn't decompose below 650 °C. Most of the processes that grew the metal burn the ligands of Ru, Rh or Ir, and none confirms the model's growth from a chloride, or of a silicide or an aluminide. The model also missed our pass mark on published processes for Co, Cu, Ni, Pt, W and four nitrides, with no silicide or aluminide among them. They were listed beforehand, but the model was then changed after runs on closely related cycles, and a few weren't calculated. In rev-vdW-DF2 it grew the metal in 13 of 15 that did (7 if every adsorbate crowds every other, and 4 in RPBE), though two of those were only a Cu precursor's own decomposition. The count stayed at 13 until more of nitrogen's steps were added, which made it 14, but that came after these results had been seen, so the gain is no test. It grew the metal in just 2 of 12 more that had been set aside as poorer tests. It grew a conducting nitride in 2 of 10 that did, and only from 450 °C. Of 28 that gave an oxide, another nitride or nothing, it wrongly grew the conductor in 11 (4 with that crowding), and nothing in 14. With O₂ or O₃ as the only co-reactant, all 12 processes of Co, Cu, Ni and W really gave oxides, but it gave the metal in 7. It was off by a mean 122 K (23% of the absolute temperature; +89 K with its sign) in 11 lowest reported temperatures of growth, most of all on the nitrides, against 79 K for guessing their median. In 11 temperatures of decomposition, many only bounds and none on Cu or Ni, it was off by 264 K (51%; +264 K), or 135 K (26%; +84 K) with graphite, against 66 K. Those figures count as 650 °C the 2 that didn't grow below that, and the 7 that didn't decompose (1 with graphite)."], "members": [{"member": "Al₃Ti(110)", "note": "TiCl3 leaves as fast as its vapour pressure in the model allows at 175 to 200 °C in rev-vdW-DF2; 200 to 275 °C in r²SCAN+rVV10; 225 to 250 °C in optB88-vdW. That rate is an upper bound, and the pressure can be several powers of ten off, so any etching, onset or end of growth there is unsure. At 150 °C in r²SCAN+rVV10 the cycles don't settle, but swing, and their mean is given. Such swings need the model's uniform layer, and may not be real. In rev-vdW-DF2 at 325 to 400 °C a dose converts or removes nearly all of the main solid in the one layer within reach, so with a deeper reach it might go on. Near or below the simulated amounts of C*, DFT's layers rebuild the face or react, so their saturation is unsure, and a real face may go on reacting.", "rev-vdW-DF2": 0.0, "r²SCAN+rVV10": 0.0, "optB88-vdW": 0.0, "RPBE": 0.0}, {"member": "γ-TiAl(110)", "note": "TiCl3 leaves as fast as its vapour pressure in the model allows at 175 to 200 °C in rev-vdW-DF2; 200 °C in r²SCAN+rVV10; 225 °C in optB88-vdW. That rate is an upper bound, and the pressure can be several powers of ten off, so any etching, onset or end of growth there is unsure. Up to 400 °C the film is etched as TiCl3 in only some functionals (175 to 400 °C in RPBE), so that may be their error. At 175 °C that gas's vapour pressure is about 1e-6 Pa in rev-vdW-DF2, 1e-7 Pa in r²SCAN+rVV10, 1e-7 Pa in optB88-vdW and 1e9 Pa in RPBE. Near or below the simulated amounts of C* and Cl*, DFT's layers rebuild the face or react, so their saturation is unsure, and a real face may go on reacting.", "rev-vdW-DF2": 0.0, "r²SCAN+rVV10": 0.0, "optB88-vdW": 0.0, "RPBE": 0.0}], "agreement": {"margin": 25.0, "all methods but RPBE": {"on_each_member's_sign": {"agree": 0, "disagree": 0, "too_close_to_tell": 2}, "on_each_pair's_order": {"agree": 0, "disagree": 0, "too_close_to_tell": 1}}, "all methods": {"on_each_member's_sign": {"agree": 0, "disagree": 0, "too_close_to_tell": 2}, "on_each_pair's_order": {"agree": 0, "disagree": 0, "too_close_to_tell": 1}}, "r²SCAN+rVV10 against rev-vdW-DF2": {"on_each_member's_sign": {"agree": 0, "disagree": 0, "too_close_to_tell": 2}, "on_each_pair's_order": {"agree": 0, "disagree": 0, "too_close_to_tell": 1}, "mean_difference": 0.0, "mean_absolute_difference_as_percent_of_the_mean_size": null, "mean_absolute_difference_in_changes_between_members_as_percent_of_their_mean_size": null}, "optB88-vdW against rev-vdW-DF2": {"on_each_member's_sign": {"agree": 0, "disagree": 0, "too_close_to_tell": 2}, "on_each_pair's_order": {"agree": 0, "disagree": 0, "too_close_to_tell": 1}, "mean_difference": 0.0, "mean_absolute_difference_as_percent_of_the_mean_size": null, "mean_absolute_difference_in_changes_between_members_as_percent_of_their_mean_size": null}, "RPBE against rev-vdW-DF2": {"on_each_member's_sign": {"agree": 0, "disagree": 0, "too_close_to_tell": 2}, "on_each_pair's_order": {"agree": 0, "disagree": 0, "too_close_to_tell": 1}, "mean_difference": 0.0, "mean_absolute_difference_as_percent_of_the_mean_size": null, "mean_absolute_difference_in_changes_between_members_as_percent_of_their_mean_size": null}}}]}